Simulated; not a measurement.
{"property": "nucleation of a metal on a surface: a small cluster, flat against heaped", "metal": "Mo", "atoms": 4, "substrate": "hydroxylated α-Al₂O₃(0001), with 15.3 bridging OH per nm²", "series": ["Mo clusters on hydroxylated α-Al₂O₃(0001), with 15.3 bridging OH per nm², by the number of atoms", "Clusters of 4 atoms on hydroxylated α-Al₂O₃(0001), with 15.3 bridging OH per nm², by the metal", "Clusters of 4 Mo atoms, by the substrate"], "slab": "The slab was cut from the bulk crystal, with 4 Al–O₃–Al layers, of which the lowest is held. Each outer Al was replaced by three H. Its back is bare and relaxed. Its cell has 154 atoms.", "method": "Plane-wave PAW DFT, with a dipole correction, a 2×2 k-mesh and 0.03 eV of Gaussian smearing, from which the energies are extrapolated to none. r²SCAN+rVV10 (cutoff 570 eV) chose the structures. PBEsol (510 eV) and rev-vdW-DF2 (510 eV) relaxed those again wherever they give a value, with no wider search. All are on r²SCAN+rVV10's lattice. HSE06+D3(BJ) (510 eV) gives single points on r²SCAN+rVV10's structures. In the DFT code each final energy had a search for lower electronic states with collinear spins, which doesn't try every magnetic order. There is no spin–orbit, zero-point or thermal term, and no vibrations were calculated. The free atom is in each method's lowest state, which needn't be the real atom's.", "search": "The learned potentials PET-MAD-S v1.6.0 and PET-OMat-S v1.0.0 (with D3) and a third one relaxed 450 random, grown and altered starts, and any that split or came within 4.3 Å of its periodic image was dropped. r²SCAN+rVV10 at 450 eV on a 1×1 k-mesh shifted off Γ began to relax 19 of their low structures, and went on with 7, of which 3 had the full settings. A potential also chose some of the relaxations' steps, but every structure here ends on DFT's own forces (at most 0.06 eV/Å, or 0.08 in the other relaxed methods).", "definitions": "A cluster is heaped if an atom sits on top of others, or stands over 1.2 Å above one and clearly further from the slab, so an upright one counts. Any other is called flat, and can be tilted, puckered or even three-dimensional. Either may be a saddle. One under which a bond of the slab has parted counts apart, as reacted. Reactions, alloying and defects weren't searched for. But for their difference, the energies are of the lower of flat and heaped, and a positive binding is a gain.", "known_errors": "This method missed our own marks against measurements. In r²SCAN+rVV10, dimers' binding on metals had a median error of 47% (0.09 eV; always guessing the measured median gives 34%), too strong in 6 of 14, with the right sign in 10 of 11 changes over 0.1 eV. Lone atoms' binding, nearly all on metals, had a median error of 26% (0.53 eV; always guessing the measured median gives 15%), too strong in 21 of 26, with the right sign in 48 of 62 changes over 0.1 eV. Whether the flat cluster of six is the lower gave the observed wetting in 50 of 59 pairs, and wrongly said 'wets' in 9 and 'does not wet' in 0, while guessing that metals alone are wetted gets 50. No nitride, silica or passivated face was among these. A search of twice the effort from another seed, on 25 random pairs of this sort, ended over 0.1 eV lower for 8 of 129 structures and as much higher for 1 (by at most 1.2 eV, or 11% of that one's binding against free atoms). It found 6 forms that the first hadn't, and missed 3. With a denser mesh (and a metal one layer thicker) or a wider sheet, the binding per atom of 12 clusters of four against free atoms moved by at most 0.09 eV (2%). Heaped less flat moved by at most 0.11 eV (10% of its mean size), but for one case whose new search missed the lowest heap, by 2.0 eV.", "doubts": ["Some of these results are doubtful; see the notes after them."], "note": "Its flat form's atoms differ in height by 1.1 Å, so that form isn't a level layer.", "energies_eV": {"heaped less flat, for the whole cluster (positive if flat is lower)": {"r²SCAN+rVV10": -0.14, "PBEsol": -0.11, "rev-vdW-DF2": -0.23, "HSE06+D3(BJ)": -0.04}, "binding per atom, against lone adatoms": {"r²SCAN+rVV10": 1.95, "PBEsol": 3.15, "rev-vdW-DF2": 2.88, "HSE06+D3(BJ)": 1.62}, "binding of the last atom, against a lone adatom": {"r²SCAN+rVV10": 3.1, "PBEsol": 4.3, "rev-vdW-DF2": 3.95}, "energy per atom over the bulk metal": {"r²SCAN+rVV10": 3.49, "PBEsol": 3.55, "rev-vdW-DF2": 3.35}, "binding per atom, against free atoms": {"r²SCAN+rVV10": 2.5, "PBEsol": 3.57, "rev-vdW-DF2": 3.41, "HSE06+D3(BJ)": 2.37}, "binding against two clusters, of 2 and 2 atoms": {"r²SCAN+rVV10": 2.04, "PBEsol": 2.63, "rev-vdW-DF2": 2.22, "HSE06+D3(BJ)": 1.47}}, "agreement_on_the_sign": {"heaped less flat, for the whole cluster (positive if flat is lower)": "too close to tell, as a value is within 0.05 eV of zero", "binding per atom, against lone adatoms": "all 4 methods agree"}, "structures_in_r²SCAN+rVV10": {"surface_cell_ang": [[12.58, 0.0], [-6.29, 10.89]], "flat": {"shape": "planar", "raised_atoms": 0, "distances_between_neighbours_ang": [2.25, 2.26, 2.27, 2.27, 2.71], "each_atom's_nearest_in_the_slab_ang": ["O 2.22, H 2.53", "O 2.60, H 2.62, H 2.63", "O 2.33, H 2.64", "H 2.50"], "heights_over_the_clean_slab's_highest_atom_but_H_ang": [2.13, 2.55, 2.33, 3.28], "largest_move_of_a_slab_atom_but_H_ang": 0.16, "bader_charge_e": 0.24, "atoms'_Hirshfeld_moments_muB": [-1.3, 1.2, 1.3, -1.1], "moment_of_the_cell_muB": 0.0, "highest_filled_and_lowest_empty_level_on_the_mesh_from_the_vacuum_eV": [-3.7, -2.92], "binding_within_the_cluster_lifted_off_and_frozen_eV": 7.48, "binding_of_that_frozen_cluster_to_the_slab_eV": 2.36, "distance_to_its_periodic_image_ang": 9.3, "atoms_from_its_middle_ang": ["Mo -0.82 0.99 -0.44", "Mo -1.36 -1.17 -0.02", "Mo 1.43 1.07 -0.24", "Mo 0.76 -0.89 0.70"], "nearest_slab_atoms_ang": ["O -0.64 0.90 -2.65", "O 1.93 1.27 -2.51", "H 1.17 -1.40 -1.71", "H -0.23 0.02 -2.71", "O -1.68 -1.90 -2.50", "H -3.00 -0.02 -1.70", "H -0.79 -1.51 -2.56", "H 0.47 3.03 -1.73", "H 2.68 1.90 -2.56", "O -2.56 2.80 -2.56", "H 3.91 -0.57 -1.70", "H -4.13 -1.95 -1.71", "O 0.25 3.30 -2.65", "H -1.82 3.43 -2.57", "H 0.39 -3.55 -1.71", "Al -2.22 1.30 -3.53"]}, "heaped": {"shape": "three-dimensional", "raised_atoms": 2, "distances_between_neighbours_ang": [2.14, 2.15, 2.55, 2.55, 2.58, 2.6], "each_atom's_nearest_in_the_slab_ang": ["H 3.37", "O 2.19, H 2.35, O 2.44", "H 2.83", "O 2.33"], "heights_over_the_clean_slab's_highest_atom_but_H_ang": [3.47, 1.84, 3.55, 2.25], "largest_move_of_a_slab_atom_but_H_ang": 0.1, "bader_charge_e": 0.18, "atoms'_Hirshfeld_moments_muB": [-0.4, -0.6, 0.4, -1.1], "moment_of_the_cell_muB": -2.0, "highest_filled_and_lowest_empty_level_on_the_mesh_from_the_vacuum_eV": [-3.24, -2.65], "binding_within_the_cluster_lifted_off_and_frozen_eV": 7.4, "binding_of_that_frozen_cluster_to_the_slab_eV": 2.58, "distance_to_its_periodic_image_ang": 10.2, "atoms_from_its_middle_ang": ["Mo 0.00 -1.32 0.69", "Mo 1.08 -0.43 -0.94", "Mo 0.22 1.25 0.77", "Mo -1.31 0.50 -0.53"], "nearest_slab_atoms_ang": ["O 0.26 -0.91 -2.91", "O -1.66 1.11 -2.75", "H 0.94 1.70 -1.92", "O 2.74 -0.46 -2.73", "H 0.40 -1.88 -2.97", "H -0.96 1.79 -2.85", "H -2.14 -1.67 -1.89", "O 1.12 1.58 -2.89", "H 3.46 0.19 -2.66", "H 2.11 -3.17 -1.90", "Al 1.39 0.12 -4.08", "O -2.44 -1.50 -2.80", "H -2.99 2.94 -1.91", "H -4.23 1.08 -1.92", "Al -1.32 -0.42 -3.74", "O 2.01 -3.04 -2.85", "H -0.77 -3.33 -1.90"]}}, "states_in_HSE06+D3(BJ)": {"flat": {"moment_of_the_cell_muB": 0.0, "highest_filled_and_lowest_empty_level_on_the_mesh_from_the_vacuum_eV": [-3.79, -2.71]}, "heaped": {"moment_of_the_cell_muB": -2.0, "highest_filled_and_lowest_empty_level_on_the_mesh_from_the_vacuum_eV": [-3.25, -2.33]}, "clean slab": {"band_edges_from_the_vacuum_on_a_3x3_mesh_through_Gamma_eV": [-6.32, -0.63]}, "D3's_part_of_heaped_less_flat_which_can_jump_with_coordination_eV": 0.16}, "lone_adatom": {"binding_against_the_free_atom_eV": {"r²SCAN+rVV10": 0.55, "PBEsol": 0.43, "rev-vdW-DF2": 0.52, "HSE06+D3(BJ)": 0.75}, "in_r²SCAN+rVV10": {"each_atom's_nearest_in_the_slab_ang": ["O 2.47, H 2.81, H 2.81"], "heights_over_the_clean_slab's_highest_atom_but_H_ang": [2.45], "largest_move_of_a_slab_atom_but_H_ang": 0.04, "bader_charge_e": 0.06, "atoms'_Hirshfeld_moments_muB": [5.6], "moment_of_the_cell_muB": 6.0, "highest_filled_and_lowest_empty_level_on_the_mesh_from_the_vacuum_eV": [-3.57, -1.85]}}, "free_atom's_unpaired_electrons": {"r²SCAN+rVV10": 6.0, "PBEsol": 6.0, "rev-vdW-DF2": 6.0, "HSE06+D3(BJ)": 6.0}, "bulk_metal_cohesive_energy_eV": {"r²SCAN+rVV10": 5.99, "PBEsol": 7.12, "rev-vdW-DF2": 6.76}, "clean_slab_in_r²SCAN+rVV10": {"band_edges_from_the_vacuum_on_a_3x3_mesh_through_Gamma_eV": [-5.57, -0.57]}, "other_runs": "Those of the lone adatom, the clean slab and the other references are in this pair's record of two atoms, and each smaller cluster's in its own.", "notes_on_the_results": {"doubts": ["With 1 Mo a reacted structure lies lower in r²SCAN+rVV10, so the intact ones that the energies use are only metastable."]}, "run_times": ["relaxations with a learned potential, and not DFT, 5 runs (158 atoms): 1 to 31 s each on one shared H100.", "search for a cluster's structures on the learned potential PET-MAD-S v1.6.0 (158 atoms): 1,551 s on 8 vCPUs (AMD EPYC).", "search for a cluster's structures on the learned potential PET-OMat-S v1.0.0 (158 atoms): 2,321 s on 8 vCPUs (AMD EPYC).", "r²SCAN+rVV10 points of a first look at a cluster, in the DFT code, 8 runs (158 atoms): 417 to 1,679 s each on 8 vCPUs (AMD EPYC, Intel Xeon).", "r²SCAN+rVV10 points of a first look at a cluster (first steps chosen on PET-MAD-S v1.6.0, corrected to them), in the DFT code, 5 runs (158 atoms): 530 to 1,966 s each on 8 vCPUs (AMD EPYC, Intel Xeon).", "r²SCAN+rVV10 points of a first look at a cluster (first steps chosen on PET-OMat-S v1.0.0, corrected to them), in the DFT code, 6 runs (158 atoms): 372 to 839 s each on 8 vCPUs (AMD EPYC, Intel Xeon).", "r²SCAN+rVV10 points that relax a cluster (first steps chosen on PET-MAD-S v1.6.0, corrected to them), in the DFT code, 2 runs (158 atoms): 228 to 325 s each on 8 vCPUs (AMD EPYC, Intel Xeon).", "r²SCAN+rVV10 points that relax a cluster, in the DFT code, 5 runs (158 atoms): 68 to 970 s each on 8 vCPUs (AMD EPYC, Intel Xeon).", "r²SCAN+rVV10 points that relax a cluster, with the search for lower states (first steps chosen on PET-MAD-S v1.6.0, corrected to them), in the DFT code (158 atoms): 1,604 s on 16 vCPUs (AMD EPYC).", "r²SCAN+rVV10 points that relax a cluster, with the search for lower states, in the DFT code, 2 runs (158 atoms): 1,766 to 1,917 s each on 16 vCPUs (Intel Xeon).", "PBEsol points that relax a cluster, with the search for lower states (first steps chosen on PET-MAD-S v1.6.0, corrected to them), in the DFT code (158 atoms): 1,313 s on 16 vCPUs (AMD EPYC).", "rev-vdW-DF2 points that relax a cluster, with the search for lower states (first steps chosen on PET-MAD-S v1.6.0, corrected to them), in the DFT code (158 atoms): 981 s on 16 vCPUs (Intel Xeon).", "HSE06+D3(BJ) single point of a cluster on its slab, with the search for lower states, in the DFT code, 2 runs (158 atoms): 86 to 127 s each on one H200.", "r²SCAN+rVV10 single points of a cluster lifted off its slab, with the search for lower states, in the DFT code, 2 runs (4 atoms): 137 to 656 s each on 8 vCPUs (AMD EPYC, Intel Xeon).", "PBEsol points that relax a cluster, with the search for lower states, in the DFT code (158 atoms): 1,209 s on 16 vCPUs (AMD EPYC).", "rev-vdW-DF2 points that relax a cluster, with the search for lower states, in the DFT code (158 atoms): 1,396 s on 16 vCPUs (Intel Xeon)."]}